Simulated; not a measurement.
{"property": "energy of slip along a plane", "host": "PtGe", "host_structure": "MnP-type", "slip": "slip by [0 1 0] on (1 0 1)", "series": ["The slip by [0 1 0] on (1 0 1) in MnP-type crystals", "Slip in MnP-type PtGe"], "definition": "It's the generalised stacking-fault energy: the excess over the perfect crystal, for each unit of area, as the crystal above a plane slips on that below. Its highest value is the unstable fault energy, and isn't a dislocation's Peierls barrier. On the straight path the atoms and the cell relax only along the normal. Its second half mirrors its first. On the free path they also relax sideways, at right angles to the vector. No atom relaxes along the vector, and the plane keeps its smallest cell, so a lower route may exist. This slip was chosen for its wide gap and short vector, and needn't be one that the crystal uses. Where the plane has unlike gaps between its layers of atoms, the curve is for one of them, which the structure shows.", "method": "r²SCAN, with plane waves and PAW, in a leaning periodic cell of 40 atoms with no vacuum, and one slip plane in its 21 Å. The learned potential PET-MAD mapped 143 shifts, up to 1.3 Å to either side of the straight path, in each of 3 gaps between atomic planes, and chose the gap. Its lowest route gave the free path's starts. The plane waves faded out smoothly about a cutoff of 570 eV, with Gaussian smearing of 0.2 eV, and energies are taken to zero width. It was relaxed on 9×4×2 (generalised) k-points, and its energy is on 15×7×2 (generalised). The DFT code's search for lower electronic states ran on each final structure, on the coarser mesh, and included magnetic ones. PBEsol, RPBE and LDA repeated the highest points as single points on r²SCAN's structures, at 330, 330 and 330 eV. The structures were scaled by 0.996 for PBEsol, 1.016 for RPBE and 0.990 for LDA, which brings the pure host to that functional's own volume. There is no spin–orbit coupling, and no vibration or temperature. Neighbours are listed out to 3.03 Å, or to 1.22 times the nearest one's distance if that is more.", "known_errors": "The energy of slip hasn't been checked against measurements. Cells half as long again moved six curves' tops by 0.3% on average. A search on a wider grid, with about four times the points, found no lower unbroken path for any of 20 curves drawn at random.", "geometry_r2SCAN": {"vector_in_the_printed_cells_ang": [-3.714, 0.0, 0.0], "its_length_ang": 3.714, "gap_between_the_atomic_planes_ang": 1.6}, "straight_path": {"highest_energy_mJ_per_m2": {"r2SCAN": 657, "PBEsol": 781, "RPBE": 551, "LDA": 797}, "agreement": "The methods agree on the sign. They span 246, or 35% of their mean size.", "its_share_of_the_vector": 0.5, "steepest_slope_r2SCAN_GPa": 6.6, "curve_r2SCAN": {"share_of_the_vector": [0.071, 0.143, 0.214, 0.286, 0.357, 0.429, 0.5], "energy_mJ_per_m2": [84.3, 253, 405, 529, 617, 651, 657], "restoring_stress_GPa": [5.64, 6.26, 5.06, 3.96, 2.17, 0.59, 0.0], "expansion_along_the_normal_ang": [0.03, 0.1, 0.2, 0.3, 0.42, 0.51, 0.54], "shortest_distance_across_the_plane_ang": ["Ge–Pt 2.51", "Ge–Pt 2.51", "Pt–Ge 2.48", "Pt–Ge 2.46", "Ge–Pt 2.45", "Pt–Ge 2.45", "Ge–Pt 2.45"]}, "at_the_highest_point_r2SCAN": {"on_the_coarser_mesh_mJ_per_m2": 656, "nearest_inequivalent_atoms": [{"element": "Ge", "height_ang": -3.46, "neighbours_ang": "1 Pt at 2.473, 1 Pt at 2.490, 2 Pt at 2.538, 2 Pt at 2.736", "bader_charge_e": 0.68}, {"element": "Ge", "height_ang": -2.83, "neighbours_ang": "2 Pt at 2.448, 1 Pt at 2.487, 1 Pt at 2.653, 2 Pt at 2.698", "bader_charge_e": 0.7}, {"element": "Ge", "height_ang": -1.7, "neighbours_ang": "1 Pt at 2.547, 2 Pt at 2.584, 2 Pt at 2.733", "bader_charge_e": 0.56}, {"element": "Pt", "height_ang": -1.25, "neighbours_ang": "3 Ge at 2.447, 1 Ge at 2.485, 1 Ge at 2.547, 1 Pt at 2.901, 1 Pt at 3.024", "bader_charge_e": -0.72}, {"element": "Pt", "height_ang": -1.2, "neighbours_ang": "1 Ge at 2.473, 2 Ge at 2.525, 2 Ge at 2.584, 1 Pt at 2.895, 1 Pt at 2.975", "bader_charge_e": -0.73}, {"element": "Ge", "height_ang": -1.07, "neighbours_ang": "1 Pt at 2.446, 1 Pt at 2.485, 2 Pt at 2.525, 1 Pt at 2.861", "bader_charge_e": 0.6}], "cell_ang": [[3.714, 0.0, 0.0], [0.0, 8.418, 0.0], [-1.857, 2.963, 21.55]], "atoms_ang": ["Pt 2.785 3.086 0.691", "Pt 0.928 7.318 0.692", "Ge 0.928 1.379 0.865", "Ge 0.928 4.812 1.584", "Ge 2.785 7.067 2.384", "Ge 2.785 2.082 3.231", "Pt 2.785 4.561 3.255", "Pt 0.928 8.793 3.258", "Pt 2.785 7.045 4.823", "Pt 0.928 2.860 4.877", "Ge 0.928 5.339 5.108", "Ge 0.928 8.771 5.745", "Ge 2.785 2.609 6.867", "Ge 2.785 6.042 7.503", "Pt 2.785 8.521 7.321", "Pt 0.928 4.336 7.368", "Pt 0.928 2.587 9.775", "Pt 2.785 6.820 9.822", "Ge 2.785 9.299 9.640", "Ge 2.785 4.313 10.276", "Ge 0.928 6.569 11.398", "Ge 0.928 10.001 12.035", "Pt 0.928 4.063 12.266", "Pt -0.928 8.295 12.320", "Pt 0.928 6.547 13.885", "Pt -0.928 2.362 13.888", "Ge -0.928 4.841 13.912", "Ge -0.928 8.273 14.759", "Ge 0.928 10.529 15.559", "Ge 0.928 5.543 16.278", "Pt 0.928 8.022 16.451", "Pt -0.928 3.837 16.452", "Pt 0.928 10.507 18.045", "Pt -0.928 6.321 18.072", "Ge -0.928 8.800 18.202", "Ge -0.928 3.815 18.925", "Ge 0.928 6.071 19.768", "Ge 0.928 9.503 20.491", "Pt 0.928 3.564 20.621", "Pt -0.928 7.797 20.648"]}}, "free_path": {"highest_energy_mJ_per_m2": {"r2SCAN": 499, "PBEsol": 593, "RPBE": 424, "LDA": 607}, "agreement": "The methods agree on the sign. They span 183, or 34% of their mean size.", "its_share_of_the_vector": 0.29, "curve_r2SCAN": {"share_of_the_vector": [0.071, 0.143, 0.214, 0.286, 0.357, 0.429, 0.5, 0.571, 0.643, 0.714, 0.786, 0.857, 0.929], "energy_mJ_per_m2": [82.4, 234, 378, 499, 468, 417, 397, 417, 468, 499, 378, 234, 82.4], "restoring_stress_GPa": [5.37, 5.53, 5.17, 1.84, -2.17, -1.4, 0.0, 1.4, 2.17, -1.84, -5.17, -5.53, -5.37], "expansion_along_the_normal_ang": [0.03, 0.1, 0.18, 0.34, 0.57, 0.62, 0.64, 0.62, 0.57, 0.34, 0.18, 0.1, 0.03], "move_to_the_side_ang": [0.0, 0.11, 0.22, 0.08, -0.11, -0.13, -0.13, -0.13, -0.11, 0.08, 0.22, 0.11, 0.0], "shortest_distance_across_the_plane_ang": ["Ge–Pt 2.50", "Pt–Ge 2.50", "Pt–Ge 2.46", "Pt–Ge 2.49", "Pt–Ge 2.52", "Pt–Ge 2.51", "Pt–Ge 2.51", "Pt–Ge 2.51", "Pt–Ge 2.52", "Pt–Ge 2.49", "Pt–Ge 2.46", "Pt–Ge 2.50", "Ge–Pt 2.50"]}, "at_the_highest_point_r2SCAN": {"on_the_coarser_mesh_mJ_per_m2": 500, "nearest_inequivalent_atoms": [{"element": "Ge", "height_ang": -2.73, "neighbours_ang": "2 Pt at 2.458, 1 Pt at 2.482, 1 Pt at 2.608, 2 Pt at 2.709", "bader_charge_e": 0.7}, {"element": "Pt", "height_ang": -1.14, "neighbours_ang": "2 Ge at 2.458, 1 Ge at 2.492, 1 Ge at 2.507, 1 Ge at 2.558, 1 Pt at 2.865, 1 Pt at 2.890", "bader_charge_e": -0.7}, {"element": "Pt", "height_ang": -1.1, "neighbours_ang": "3 Ge at 2.505, 2 Ge at 2.580, 1 Pt at 2.830, 1 Pt at 2.874, 1 Ge at 2.909", "bader_charge_e": -0.72}, {"element": "Ge", "height_ang": -1.01, "neighbours_ang": "1 Pt at 2.493, 3 Pt at 2.506, 1 Pt at 2.822", "bader_charge_e": 0.6}, {"element": "Ge", "height_ang": 1.6, "neighbours_ang": "1 Pt at 2.558, 2 Pt at 2.580, 2 Pt at 2.713, 1 Pt at 2.909, 2 Ge at 3.108", "bader_charge_e": 0.55}, {"element": "Ge", "height_ang": 2.73, "neighbours_ang": "2 Pt at 2.459, 1 Pt at 2.482, 1 Pt at 2.608, 2 Pt at 2.709", "bader_charge_e": 0.7}], "cell_ang": [[3.714, 0.0, 0.0], [0.0, 8.418, 0.0], [-1.061, 2.881, 21.348]], "atoms_ang": ["Pt 2.785 3.260 0.672", "Pt 0.928 7.493 0.673", "Ge 0.928 1.558 0.837", "Ge 0.928 4.980 1.549", "Ge 2.785 7.227 2.364", "Ge 2.785 2.245 3.189", "Pt 2.785 4.721 3.233", "Pt 0.928 8.936 3.237", "Pt 2.785 7.121 4.809", "Pt 0.928 2.924 4.878", "Ge 0.928 5.434 5.063", "Ge 0.928 8.873 5.718", "Ge 2.785 2.681 6.839", "Ge 2.785 6.079 7.431", "Pt 2.785 8.582 7.303", "Pt 0.928 4.400 7.344", "Pt 1.724 2.810 9.546", "Pt -0.133 7.046 9.587", "Ge -0.133 9.549 9.457", "Ge -0.133 4.530 10.049", "Ge 1.724 6.755 11.172", "Ge 1.724 1.776 11.827", "Pt 1.724 4.286 12.011", "Pt -0.133 8.506 12.081", "Pt 1.724 6.691 13.653", "Pt -0.133 2.488 13.656", "Ge -0.133 4.965 13.700", "Ge -0.133 8.400 14.525", "Ge 1.724 2.229 15.341", "Ge 1.724 5.652 16.052", "Pt 1.724 8.134 16.217", "Pt -0.133 3.949 16.217", "Pt 1.724 10.621 17.823", "Pt -0.133 6.422 17.841", "Ge -0.133 8.906 17.973", "Ge -0.133 3.922 18.697", "Ge 1.724 6.168 19.540", "Ge 1.724 9.601 20.265", "Pt 1.724 3.668 20.397", "Pt -0.133 7.886 20.415"]}}, "perfect_crystal_r2SCAN": {"space_group": "Pnma (62)", "unstrained_cell_to_which_the_indices_refer": {"a_ang": 5.773, "b_ang": 3.714, "c_ang": 6.126, "alpha": 90.0, "beta": 90.0, "gamma": 90.0}, "bulk_modulus_at_fixed_shape_and_sites_GPa": 178, "atoms": [{"element": "Pt", "neighbours_ang": "1 Ge at 2.482, 2 Ge at 2.526, 1 Ge at 2.649, 2 Ge at 2.684, 2 Pt at 2.969, 2 Pt at 3.011", "bader_charge_e": -0.62}, {"element": "Ge", "neighbours_ang": "1 Pt at 2.482, 2 Pt at 2.526, 1 Pt at 2.649, 2 Pt at 2.684", "bader_charge_e": 0.62}]}, "run_times": ["r²SCAN relaxation of the perfect crystal, in the DFT code (8 atoms): 157 s on 8 vCPUs (AMD EPYC).", "a search of paths of slip on the learned potential PET-MAD (24 atoms): 179 s on 16 vCPUs (AMD EPYC).", "r²SCAN single points of the perfect crystal, in the DFT code (40 atoms): 1,181 s on 8 vCPUs (Intel Xeon).", "r²SCAN relaxations and single points along a slip, in the DFT code, 21 runs (40 atoms): 518 to 2,804 s each on 16 vCPUs (AMD EPYC, AMD EPYC 9755, Intel Xeon).", "PBEsol search for the perfect crystal's volume, in the DFT code (8 atoms): 132 s on 8 vCPUs (Intel Xeon).", "PBEsol single points on r²SCAN's structures, in the DFT code (40 atoms): 619 s on 16 vCPUs (AMD EPYC).", "RPBE search for the perfect crystal's volume, in the DFT code (8 atoms): 168 s on 8 vCPUs (Intel Xeon).", "RPBE single points on r²SCAN's structures, in the DFT code (40 atoms): 421 s on 16 vCPUs (AMD EPYC).", "LDA search for the perfect crystal's volume, in the DFT code (8 atoms): 131 s on 8 vCPUs (Intel Xeon).", "LDA single points on r²SCAN's structures, in the DFT code (40 atoms): 234 s on 16 vCPUs (AMD EPYC)."]}